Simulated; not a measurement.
{"material": "Fd-3m TiW(100) [bcc (100)] on Fm-3m GeTe(100)", "family": "metals on semiconductors and insulators", "design": {"substrate": "GeTe Fm-3m", "film": "TiW", "fit": 1}, "method": "One abrupt interface between two stoichiometric slabs in vacuum, at 0 K, with the film strained to the substrate. Indices are on the axes of each space group's standard setting. Each crystal was relaxed beforehand in r²SCAN+rVV10 in VASP. The learned potential PET-MAD ranked its faces and endings, and with D3 chose the arrangement, and but for magnetic metals and some other magnets set the film's thinning and inner displacements and each slab's far face, which DFT holds as they are. r²SCAN+rVV10 in our DFT code (PAW, 480 eV, dipole correction) relaxed up to 6 Å on each side of the interface, and the same atoms of each slab alone, for up to three pairs of endings. The values are those of the pair with the highest work of separation less the cost of its two cuts, which is the potential's less what the bare slabs gain in DFT. Band edges are those of the unstrained bulk crystals in HSE06, plus any spin–orbit shift from r²SCAN in VASP, lined up by the atoms' potentials in each slab's middle, and followed to the interface along any field there.", "check_against_measurements": {"summary": "The barriers were compared with published measurements on 249 pairs, whatever face was measured and with a pair's two barriers related by its measured gap, and were 0.45 eV off for electrons and 0.53 for holes (root mean square), with the largest misses on wide gaps. Their differences between two substrates under one metal beat predicting none, though for electrons only narrowly without the gaps of over 5 eV, but those between two metals on one substrate didn't: they were 0.44 eV off against 0.38, though 70% of those measured at 0.2 eV or more had the right sign. The works were compared with those of 62 pairs, mostly from liquid drops on ceramics or glass and then raised by 28% (the median by which the solid metals' calculated surface energies exceed their liquids' measured surface tensions), and were 0.76 J/m² too high on average, most of all on nitrides, SiC and diamond, and their differences were worse than predicting none (1.04 against 0.54 J/m²). The dipole is unchecked. Where two metals' barriers were calculated to differ by 0.65 eV or more, the measured difference was typically a third of that, so a ranking of metals is the calculation's, and may not hold in real contacts. The 25 electron barriers that were calculated at 0.6 eV or less, with 1.5 eV or more for holes, were 0.5 eV too low on average. About a fifth of the library was added after this comparison: most of its magnets, ordered alloys and semimetals, every crystal of over 24 atoms, and those with Pr, Nd or a noble gas. Eleven electron barriers with those metals, seven of them Cr's, were then 0.77 eV off, or 0.43 without Cr on BN, which was 2.2 eV too low. Three more were stopped unfinished.", "properties": {"electron barrier": {"bar": "missed, with an error in a change of substrate of 0.63 eV, against a bar of 0.40 and 1.31 for predicting no change", "least_change_taken_as_resolved": "0.65 eV"}, "hole barrier": {"bar": "missed, with an error in a change of substrate of 0.80 eV, against a bar of 0.40 and 1.71 for predicting no change", "least_change_taken_as_resolved": "0.8 eV"}}, "failed": {"a barrier's change between two metals on one substrate": "an error of 0.44 eV, against a bar of 0.40 and 0.38 for predicting no change", "work of separation": "an error in a change of 1.04 J/m², against a bar of 0.45 and 0.54 for predicting no change"}}, "known_limit": "Against measurements of liquid metals on crystals with a gap, this method's works of separation did worse than predicting no change. They are those of ideal, clean faces, and can be many times the measured ones, above all on diamond, SiC and nitrides. Our DFT code often warns that a k-mesh, which is shifted off Γ, lacks the crystal's symmetry. For 107 bulk crystals with that warning, the HSE06 gaps were within 0.1 eV of VASP's. Its effect on the slabs is untested.", "warnings": ["Spin–orbit coupling may close or invert GeTe's gap, which these edges don't allow for, so they may be out by a few tenths of an eV.", "TiW is a small ordered cell, which stands for a crystal whose mixed atoms are usually disordered.", "Nothing tests how far the two crystals would react in time, or whether this interface could be grown. Other faces, endings or oxygen contents can give very different values."], "caution": "Some of these results are doubtful; see the notes after them.", "substrate": {"formula": "GeTe", "space_group": "Fm-3m", "lattice_lengths_A": [5.945, 5.945, 5.945], "face": "(100)", "cells_in_the_ending": 1, "outer_planes_before_relaxing": "GeTe, GeTe at 3.0 Å", "on_the_relaxed_bare_face": "each element's outermost atom lies at a depth of 0.0 Å for Te and 0.2 Å for Ge", "hse06_gap_eV": 0.28, "r2scan_rvv10_gap_without_spin_orbit_coupling_eV": 0.12, "spin_orbit_coupling_included": true, "bare_ionisation_energy_eV": 4.31, "bare_electron_affinity_eV": 4.03}, "film": {"formula": "TiW", "space_group": "Fd-3m", "lattice_lengths_A": [6.341, 6.341, 6.341], "face": "(100)", "cells_in_the_ending": 1, "outer_planes_before_relaxing": "TiW, TiW at 1.6 Å", "on_the_relaxed_bare_face": "each element's outermost atom lies at a depth of 0.0 Å for Ti and 0.3 Å for W", "note": "The lattice lengths are the unstrained crystal's, and the bare levels the strained film's.", "bare_work_function_eV": 3.7}, "fit": "4 cells of TiW(100) on 5 of GeTe(100), with [01-1] along [01-3], in 88.3 Å² and 144 atoms; the film is strained by +4.8% and +4.8% in the plane and −5.2% along its normal", "values": {"electron_barrier_eV": 0.42, "hole_barrier_eV": -0.14, "work_of_separation_J_per_m2": 3.3, "shortest_distance_across_A": 2.45, "interface_dipole_eV": -0.75}, "standard_errors": {"electron_barrier_eV": 0.2, "hole_barrier_eV": 0.2, "interface_dipole_eV": 0.2}, "definitions": {"electron_barrier_eV": "The substrate's conduction edge less the Fermi level.", "hole_barrier_eV": "The Fermi level less the substrate's valence edge.", "work_of_separation_J_per_m2": "The energy to part the interface into two relaxed slabs, with the film still strained.", "shortest_distance_across_A": "The shortest distance between an atom of the substrate and one of the film.", "interface_dipole_eV": "How far joining raises the film's levels against the substrate's, from where a common vacuum level puts them.", "standard_errors": "Rough allowances for tied endings, a field in a slab, charge in r²SCAN's bands or a semimetal's gap on the k-mesh. They aren't statistical, and leave out the method's own error."}, "search": ["the learned potential PET-MAD, with D3's dispersion, relaxed 32 placings, and has a work of separation of 3.58 J/m² for this one", "GeTe ends, before relaxing and in one cell of its face, in GeTe, GeTe at 3.0 Å", "TiW ends, before relaxing and in one cell of its face, in TiW, TiW at 1.6 Å", "TiW's indices are on its ordered cell's axes, and its (100) is the (100) face of its parent bcc"], "other_endings": [], "bonding": "shortest distance across 2.45 Å (Ti–Ge, the film's atom first); contacts within 1.17 times their covalent radii and 0.7 Å of both atoms' shortest: Ti–Ge 15.8 per nm² at 2.45–2.74 Å, W–Ge 12.5 per nm² at 2.53–2.84 Å, Ti–Te 6.8 per nm² at 2.80–2.85 Å, W–Te 7.9 per nm² at 2.84–3.05 Å", "structure": {"cell_A": [[4.204, 8.407, 0.0], [-8.407, 4.204, 0.0], [0.0, 0.0, 48.0]], "symbols": "Ge Te Ge Te Ge Te Ge Te Ge Te Ge Te Ge Te Ge Te Ge Te Ge Te Ge Te Ge Te Ge Te Ge Te Ge Te Ge Te Ge Te Ge Te Ge Te Ge Te Ge Te Ge Te Ge Te Ge Te Ge Te Ge Te Ge Te Ge Te Ge Te Ge Te Ge Te Ge Te Ge Te Ge Te Ge Te Ge Te Ge Te Ge Te Ge Te Ge Te Ti W Ti W Ti W Ti W Ti W Ti W Ti W Ti W Ti W Ti W Ti W Ti W Ti W Ti W Ti W Ti W Ti W Ti W Ti W Ti W Ti W Ti W Ti W Ti W Ti W Ti W Ti W Ti W Ti W Ti W Ti W Ti W", "substrate_atoms": 80, "positions_from_the_learned_potential_A": [[-2.1, 6.47, 7.35], [-4.2, 4.08, 7.18], [-4.21, 4.3, 10.01], [-2.1, 6.2, 10.13], [-2.1, 6.31, 13.15], [-4.2, 4.2, 13.15], [-4.2, 4.2, 16.13], [-2.1, 6.31, 16.13], [-2.1, 6.31, 19.1], [-4.2, 4.2, 19.1], [-4.2, 4.2, 22.07], [-2.1, 6.31, 22.07], [-2.09, 6.51, 24.92], [-4.2, 4.16, 25.13], [-4.19, 4.24, 29.16], [-1.76, 6.92, 27.94], [-2.1, 10.68, 7.35], [-4.2, 8.29, 7.18], [-4.21, 8.5, 10.01], [-2.1, 10.41, 10.13], [-2.1, 10.51, 13.15], [-4.2, 8.41, 13.15], [-4.2, 8.41, 16.13], [-2.1, 10.51, 16.13], [-2.1, 10.51, 19.1], [-4.2, 8.41, 19.1], [-4.2, 8.41, 22.07], [-2.1, 10.51, 22.07], [-2.07, 10.73, 24.92], [-4.19, 8.35, 24.99], [-4.82, 7.55, 29.16], [-2.41, 9.99, 27.91], [-6.3, 6.47, 7.35], [-4.2, 12.49, 7.18], [-0.0, 0.09, 10.01], [-6.3, 6.2, 10.13], [-6.31, 6.31, 13.15], [0.0, 0.0, 13.15], [0.0, 0.0, 16.13], [-6.31, 6.31, 16.13], [-6.31, 6.31, 19.1], [0.0, 0.0, 19.1], [0.0, 0.0, 22.07], [-6.31, 6.31, 22.07], [-6.31, 6.55, 24.93], [-4.16, 12.57, 24.97], [-3.22, 12.05, 29.16], [-6.92, 6.86, 27.93], [2.1, 6.47, 7.35], [0.0, 4.08, 7.18], [-0.0, 4.3, 10.01], [2.1, 6.2, 10.13], [2.1, 6.31, 13.15], [0.0, 4.2, 13.15], [0.0, 4.2, 16.13], [2.1, 6.31, 16.13], [2.1, 6.31, 19.1], [0.0, 4.2, 19.1], [0.0, 4.2, 22.07], [2.1, 6.31, 22.07], [2.13, 6.54, 24.94], [-0.04, 4.17, 24.94], [-0.96, 4.84, 29.15], [2.12, 6.34, 28.77], [-2.1, 2.27, 7.35], [0.0, 8.29, 7.18], [-0.0, 8.5, 10.01], [-2.1, 2.0, 10.13], [-2.1, 2.1, 13.15], [0.0, 8.41, 13.15], [0.0, 8.41, 16.13], [-2.1, 2.1, 16.13], [-2.1, 2.1, 19.1], [0.0, 8.41, 19.1], [0.0, 8.41, 22.07], [-2.1, 2.1, 22.07], [-2.13, 2.32, 24.91], [0.01, 8.38, 24.97], [0.64, 9.34, 29.16], [-1.47, 1.6, 27.91], [-2.09, 8.44, 40.82], [-3.14, 11.6, 40.62], [-1.04, 10.55, 39.41], [-4.19, 9.5, 39.39], [-3.14, 11.6, 37.86], [-2.09, 8.45, 37.83], [-4.19, 9.5, 36.34], [-1.04, 10.55, 36.34], [-2.09, 8.44, 34.84], [-3.14, 11.6, 34.85], [-1.06, 10.54, 33.33], [-4.18, 9.51, 33.32], [-3.16, 11.66, 31.85], [-2.09, 8.44, 31.81], [-4.07, 9.66, 30.19], [-1.13, 10.65, 30.37], [-4.19, 4.24, 40.82], [-5.24, 7.4, 40.62], [-3.14, 6.34, 39.41], [-6.29, 5.29, 39.39], [-5.24, 7.4, 37.86], [-4.19, 4.24, 37.83], [-6.29, 5.29, 36.34], [-3.14, 6.34, 36.34], [-4.19, 4.24, 34.85], [-5.24, 7.4, 34.85], [-3.12, 6.34, 33.32], [-6.29, 5.31, 33.35], [-5.18, 7.42, 31.84], [-4.19, 4.24, 31.89], [-6.18, 5.47, 30.24], [-3.05, 6.24, 30.37], [2.11, 6.34, 40.82], [1.06, 9.5, 40.62], [3.16, 8.44, 39.41], [0.01, 7.39, 39.39], [1.06, 9.5, 37.86], [2.12, 6.34, 37.83], [0.01, 7.39, 36.34], [3.17, 8.45, 36.34], [2.12, 6.34, 34.84], [1.06, 9.49, 34.85], [3.15, 8.45, 33.3], [0.01, 7.38, 33.32], [1.0, 9.46, 31.84], [2.12, 6.34, 31.81], [-0.1, 7.22, 30.19], [3.05, 8.5, 30.36], [0.01, 2.14, 40.82], [-1.04, 5.29, 40.62], [1.06, 4.24, 39.41], [-2.09, 3.19, 39.39], [-1.04, 5.29, 37.86], [0.01, 2.14, 37.83], [-2.09, 3.19, 36.34], [1.07, 4.24, 36.34], [0.01, 2.14, 34.84], [-1.03, 5.29, 34.85], [1.08, 4.23, 33.3], [-2.08, 3.17, 33.34], [-1.02, 5.22, 31.84], [0.01, 2.14, 31.8], [-2.19, 3.01, 30.23], [1.18, 4.19, 30.36]], "relaxed_positions_A": [[-2.1, 6.47, 7.35], [-4.2, 4.08, 7.18], [-4.21, 4.3, 10.01], [-2.1, 6.2, 10.13], [-2.1, 6.31, 13.15], [-4.2, 4.2, 13.15], [-4.2, 4.2, 16.13], [-2.1, 6.31, 16.13], [-2.1, 6.31, 19.1], [-4.2, 4.2, 19.1], [-4.2, 4.2, 22.07], [-2.1, 6.31, 22.07], [-2.09, 6.5, 24.9], [-4.21, 4.2, 25.17], [-4.19, 4.24, 29.28], [-1.74, 6.87, 27.95], [-2.1, 10.68, 7.35], [-4.2, 8.29, 7.18], [-4.21, 8.5, 10.01], [-2.1, 10.41, 10.13], [-2.1, 10.51, 13.15], [-4.2, 8.41, 13.15], [-4.2, 8.41, 16.13], [-2.1, 10.51, 16.13], [-2.1, 10.51, 19.1], [-4.2, 8.41, 19.1], [-4.2, 8.41, 22.07], [-2.1, 10.51, 22.07], [-2.07, 10.72, 24.91], [-4.21, 8.4, 24.99], [-4.82, 7.57, 29.21], [-2.43, 10.02, 27.93], [-6.3, 6.47, 7.35], [-4.2, 12.49, 7.18], [-0.0, 0.09, 10.01], [-6.3, 6.2, 10.13], [-6.31, 6.31, 13.15], [0.0, 0.0, 13.15], [0.0, 0.0, 16.13], [-6.31, 6.31, 16.13], [-6.31, 6.31, 19.1], [0.0, 0.0, 19.1], [0.0, 0.0, 22.07], [-6.31, 6.31, 22.07], [-6.29, 6.53, 24.91], [-4.19, 12.59, 24.97], [-3.17, 12.05, 29.22], [-6.86, 6.87, 27.94], [2.1, 6.47, 7.35], [0.0, 4.08, 7.18], [-0.0, 4.3, 10.01], [2.1, 6.2, 10.13], [2.1, 6.31, 13.15], [0.0, 4.2, 13.15], [0.0, 4.2, 16.13], [2.1, 6.31, 16.13], [2.1, 6.31, 19.1], [0.0, 4.2, 19.1], [0.0, 4.2, 22.07], [2.1, 6.31, 22.07], [2.12, 6.51, 24.9], [-0.03, 4.22, 24.97], [-1.01, 4.82, 29.21], [2.12, 6.34, 28.82], [-2.1, 2.27, 7.35], [0.0, 8.29, 7.18], [-0.0, 8.5, 10.01], [-2.1, 2.0, 10.13], [-2.1, 2.1, 13.15], [0.0, 8.41, 13.15], [0.0, 8.41, 16.13], [-2.1, 2.1, 16.13], [-2.1, 2.1, 19.1], [0.0, 8.41, 19.1], [0.0, 8.41, 22.07], [-2.1, 2.1, 22.07], [-2.12, 2.32, 24.91], [0.01, 8.4, 24.98], [0.64, 9.31, 29.21], [-1.52, 1.59, 27.93], [-2.09, 8.44, 40.84], [-3.14, 11.6, 40.64], [-1.04, 10.54, 39.42], [-4.19, 9.49, 39.4], [-3.14, 11.59, 37.87], [-2.09, 8.44, 37.85], [-4.19, 9.49, 36.35], [-1.04, 10.54, 36.35], [-2.09, 8.44, 34.88], [-3.16, 11.59, 34.88], [-1.08, 10.54, 33.4], [-4.19, 9.52, 33.36], [-3.15, 11.67, 31.89], [-2.09, 8.44, 31.86], [-4.05, 9.68, 30.25], [-1.13, 10.62, 30.44], [-4.19, 4.23, 40.84], [-5.24, 7.39, 40.64], [-3.14, 6.34, 39.42], [-6.29, 5.29, 39.4], [-5.24, 7.39, 37.87], [-4.19, 4.24, 37.85], [-6.29, 5.29, 36.35], [-3.14, 6.34, 36.35], [-4.19, 4.24, 34.89], [-5.24, 7.4, 34.88], [-3.1, 6.34, 33.4], [-6.29, 5.31, 33.39], [-5.15, 7.42, 31.89], [-4.19, 4.24, 32.0], [-6.2, 5.51, 30.3], [-3.04, 6.26, 30.45], [2.11, 6.33, 40.84], [1.06, 9.49, 40.64], [3.16, 8.44, 39.42], [0.01, 7.39, 39.4], [1.06, 9.49, 37.87], [2.12, 6.34, 37.85], [0.01, 7.39, 36.35], [3.17, 8.44, 36.35], [2.12, 6.34, 34.88], [1.06, 9.48, 34.88], [3.13, 8.46, 33.35], [0.01, 7.36, 33.36], [0.97, 9.46, 31.89], [2.12, 6.34, 31.87], [-0.12, 7.2, 30.25], [3.06, 8.48, 30.44], [0.01, 2.13, 40.84], [-1.04, 5.29, 40.64], [1.06, 4.23, 39.42], [-2.09, 3.19, 39.4], [-1.04, 5.29, 37.87], [0.01, 2.14, 37.85], [-2.09, 3.19, 36.35], [1.07, 4.24, 36.35], [0.01, 2.14, 34.87], [-1.02, 5.29, 34.88], [1.1, 4.22, 33.34], [-2.09, 3.16, 33.39], [-1.02, 5.21, 31.89], [0.01, 2.13, 31.86], [-2.17, 2.96, 30.29], [1.17, 4.2, 30.44]], "largest_force_eV_per_A": 0.037}, "notes_on_the_results": {"warnings": ["The Fermi level has reached r²SCAN's own valence band, whose carriers hold it back, so the barriers are less sure. The edges are read just behind the relaxed atoms.", "A negative barrier's size isn't reliable, since the edges were corrected after the charge had settled, and the k-mesh misses the band's extremum. It means that there is little or no barrier, and that the other is about the gap.", "The joined cell has rearranged, moving an atom of Ge in GeTe by 1.7 Å, and another search could end elsewhere.", "The crystals have begun to react or mix, and the values include that. These atoms have lost at least half of their shortest bonds to their own crystal, and are bonded to the other: 1 Ge of GeTe (from Te to Ti)."]}, "run_times": ["structure search with the learned potential PET-MAD and D3 (144 atoms): 213 s on 16 vCPUs (AMD EPYC).", "r²SCAN+rVV10 potentials and edges of a bulk crystal in our DFT code (2 atoms): 3 s on 16 vCPUs (AMD EPYC).", "HSE06 band edges of a bulk crystal in our DFT code (2 atoms): 5 s on 16 vCPUs (AMD EPYC).", "r²SCAN+rVV10 relaxation of a slab in our DFT code, 3 runs (64 to 144 atoms): 71 to 315 s each on 16 vCPUs (AMD EPYC).", "r²SCAN+rVV10 single point of a slab in our DFT code (144 atoms): 204 s on 60 vCPUs (Intel Xeon).", "r²SCAN+rVV10 single point of a slab in our DFT code, 2 runs (64 to 80 atoms): 63 to 120 s each on 16 vCPUs (AMD EPYC)."]}